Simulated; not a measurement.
{"formula": "Hf3Nb2Sn3", "space_group": "P6_3/mcm", "property": "orbital make-up of the electronic states", "method": {"name": "r²SCAN, with Löwdin's projections of the states", "program": "our DFT code", "known_error": "In our tests on 61 crystals, our DFT code and VASP agreed within 0.05 eV on a centre and 1 point on a share nine times in ten, but another choice of orbitals often changes a share by 10 to 60% of itself, and typically moves a centre by 0.1 eV, or by 0.3 for an early metal's d and 0.7 for a metal's p."}, "notes": ["Our DFT code projects the states on free atoms' orbitals, made orthogonal by Löwdin's method, and our own script averages over energy, so counts and shares are approximate.", "A shell's centre is the mean energy of the middle 80% of its filled states, over all its element's atoms, and its marks are the means around their 10% and 90% points. Its count includes its share of the bonds, so a formally empty shell has one too.", "Energies are from the Fermi level, and states are counted down to −17 eV. A shell may have gaps between its marks, so its centre is a mean and needn't be a level. Weight in a distant band can pull a mark far out, and the centre too.", "Densities of states are of both spins, and are converged to about 5%, except beside narrow peaks and in dips. Those at the Fermi level are averaged over about 0.1 eV, so beside a steep edge they take in its tail.", "The rest of the states lies in shells that aren't named, such as most elements' outer s, or in no orbital, as between the atoms. Most metals' empty p shells aren't projected on, so their neighbours' counts and shares take in part of that weight.", "These states are calculated without spin–orbit coupling, which would split Hf 5d and Sn 5p."], "values": {"filled_shells": {"Hf 5d": {"electrons_per_atom": 3.1, "centre_eV": -2.14, "lower_mark_eV": -5.7, "upper_mark_eV": -0.6}, "Nb 4d": {"electrons_per_atom": 4.4, "centre_eV": -2.22, "lower_mark_eV": -5.4, "upper_mark_eV": -0.6}, "Sn 5s": {"electrons_per_atom": 1.2, "centre_eV": -8.51, "lower_mark_eV": -9.9, "upper_mark_eV": -5.1}, "Sn 5p": {"electrons_per_atom": 2.9, "centre_eV": -3.41, "lower_mark_eV": -6.0, "upper_mark_eV": -1.7}}, "states_at_the_fermi_level_per_eV_per_atom": 0.66, "mean_states_per_eV_per_atom_in_ranges_from_the_fermi_level": {"−1.5 to 0 eV": 0.58, "−0.3 to 0 eV": 0.54, "0 to 0.3 eV": 0.7, "0 to 1.5 eV": 0.67}, "shares_at_the_fermi_level_percent": {"Hf 5d": 51, "Nb 4d": 38, "Sn 5p": 4, "Sn 5s": 1, "the rest": 6}, "states_at_the_fermi_level_per_eV_per_atom_of_its_element": {"Hf 5d": 0.89, "Nb 4d": 1.01, "Sn 5s": 0.015, "Sn 5p": 0.067}}, "structure": {"cell": {"a": 8.31, "c": 5.573}, "sites": [["Hf", "6g", 0.2448, 0, 0.25], ["Nb", "4d", "1/3", "2/3", 0], ["Sn", "6g", 0.6043, 0, 0.25]], "relaxed_in": "r²SCAN", "starting_structure": "a guess, made by putting other elements into another crystal's structure, and relaxing or resizing it with learned potentials"}, "ground_state": {"method": "r²SCAN", "program": "our DFT code", "energy_above_hull_meV_per_atom": 0, "magnetic_order": "none"}, "notes_on_the_results": {"notes": ["Within 1.5 eV of the Fermi level the density of states, per eV and atom and averaged over about 0.1 eV, is highest (1.21) at the lower end of that range. Within 1.5 eV of the Fermi level it is lowest (0.32) at −0.70 eV."]}, "run_times": {"this_property": ["Our DFT code, r²SCAN single point with density of states (16 atoms, 175 k-points, 972-point k-mesh for the density of states): 29 s on 16 vCPUs (AMD EPYC)."]}}